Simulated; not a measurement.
{"series": "Pairs of O on a site of As with a defect on a site of Ga in zinc-blende GaAs, at the charge +2", "what_changes": "the partner", "about": "These values are gathered from the members' own records, and the series may have further members that aren't given here. A pair of members is compared in the methods that have both. The methods disagree on it if two put it in opposite orders, each by more than any stated margin, and it's otherwise too close to tell if one is within that margin. Signs are counted likewise. A percentage is null where the mean size is within the margin. Agreement between methods doesn't show that they're right.", "quantities": [{"quantity": "the relaxation volume with the Fermi level tied to the conduction band's edge, in Å³", "methods_and_checks": ["Plane-wave PAW DFT, from supercells' stresses, with each method on its own lattice. Against measurements, and as a share of their mean size, HSE06 missed the volumes of 12 dopants in Si, Ge, GaAs and diamond by 20% on average, the pressure shifts of 16 levels in Si, Ge, GaAs and InP by 19%, and the traceless dipoles of 6 defects in Si and diamond by 26%, with every clear sign right. Most of those levels' shifts are largely the band's own. No other host was checked, and so no oxide or nitride."], "members": [{"member": "Si on a site of Ga", "HSE06": 36.0, "DD-r²SCAN": 34.4, "r²SCAN": 33.8}, {"member": "Sn on a site of Ga", "note": "In the search this pair lay above its separated parts at every Fermi level, so it isn't bound, and would last only while they can't move.", "HSE06": 37.7, "DD-r²SCAN": 36.7, "r²SCAN": 36.3}], "agreement": {"margin": 0.7, "all methods": {"on_each_member's_sign": {"agree": 2, "disagree": 0}, "on_each_pair's_order": {"agree": 1, "disagree": 0}}, "DD-r²SCAN against HSE06": {"on_each_member's_sign": {"agree": 2, "disagree": 0}, "on_each_pair's_order": {"agree": 1, "disagree": 0}, "mean_difference": -1.3, "mean_absolute_difference_as_percent_of_the_mean_size": 3.5, "mean_absolute_difference_in_changes_between_members_as_percent_of_their_mean_size": 35.3}, "r²SCAN against HSE06": {"on_each_member's_sign": {"agree": 2, "disagree": 0}, "on_each_pair's_order": {"agree": 1, "disagree": 0}, "mean_difference": -1.8, "mean_absolute_difference_as_percent_of_the_mean_size": 4.9, "mean_absolute_difference_in_changes_between_members_as_percent_of_their_mean_size": 47.1}}}]}